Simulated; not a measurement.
{"series": "added HF, on bare rutile SnO₂(110)", "what_changes": "the coverage", "about": "These values are gathered from the members' own records, and the series may have further members that aren't given here. A pair of members is compared in the methods that have both. The methods disagree on it if two put it in opposite orders, each by more than any stated margin, and it's otherwise too close to tell if one is within that margin. Signs are counted likewise. A percentage is null where the mean size is within the margin. Agreement between methods doesn't show that they're right.", "quantities": [{"quantity": "the mean energy of HF(g) → HF(surface, split or whole), in eV", "methods_and_checks": ["r²SCAN+rVV10, on the lowest structures that a search on learned potentials and DFT's relaxations found. A mean or a change counts from the starting surface. RPBE, rev-vdW-DF2 and HSE06 are single points on the r²SCAN+rVV10 structures and lattice, and of those only rev-vdW-DF2 has dispersion. The cell keeps the untreated lattice, so a modified layer can be strained. Energies have no zero-point, thermal or spin–orbit terms, and none is a barrier. These values haven't been checked against measurements."], "members": [{"member": "0.8 per nm², or 1/6 for each (1×1) cell of the unreconstructed face", "note": "The added atoms lie on the surface, and break none of its back bonds. Still whole: 0 of the 1 HF.", "r²SCAN+rVV10": -2.29, "RPBE": -1.49, "rev-vdW-DF2": -1.93, "HSE06": -2.0}, {"member": "1.6 per nm², or 1/3 for each (1×1) cell of the unreconstructed face", "note": "The added atoms lie on the surface, and break none of its back bonds. Still whole: 0 of the 2 HF.", "r²SCAN+rVV10": -2.32, "RPBE": -1.51, "rev-vdW-DF2": -1.95, "HSE06": -2.03}, {"member": "2.3 per nm², or 1/2 for each (1×1) cell of the unreconstructed face", "note": "The added atoms lie on the surface, and break none of its back bonds. Still whole: 0 of the 3 HF.", "r²SCAN+rVV10": -2.29, "RPBE": -1.48, "rev-vdW-DF2": -1.93, "HSE06": -1.99}, {"member": "3.1 per nm², or 2/3 for each (1×1) cell of the unreconstructed face", "note": "The added atoms lie on the surface, and break none of its back bonds. Still whole: 0 of the 4 HF.", "r²SCAN+rVV10": -2.21, "RPBE": -1.4, "rev-vdW-DF2": -1.86, "HSE06": -1.9}, {"member": "4.7 per nm², or 1 for each (1×1) cell of the unreconstructed face", "note": "The added atoms lie on the surface, and break none of its back bonds. Still whole: 0 of the 6 HF.", "r²SCAN+rVV10": -2.12, "RPBE": -1.31, "rev-vdW-DF2": -1.78, "HSE06": -1.79}, {"member": "7.0 per nm², or 3/2 for each (1×1) cell of the unreconstructed face", "note": "The added atoms lie on the surface, and break none of its back bonds. Still whole: 3 of the 9 HF.", "r²SCAN+rVV10": -1.65, "RPBE": -0.98, "rev-vdW-DF2": -1.39, "HSE06": -1.38}], "agreement": {"margin": 0.03, "all methods": {"on_each_member's_sign": {"agree": 6, "disagree": 0}, "on_each_pair's_order": {"agree": 12, "disagree": 0, "too_close_to_tell": 3}}, "RPBE against r²SCAN+rVV10": {"on_each_member's_sign": {"agree": 6, "disagree": 0}, "on_each_pair's_order": {"agree": 12, "disagree": 0, "too_close_to_tell": 3}, "mean_difference": 0.785, "mean_absolute_difference_as_percent_of_the_mean_size": 36.6, "mean_absolute_difference_in_changes_between_members_as_percent_of_their_mean_size": 18.5}, "rev-vdW-DF2 against r²SCAN+rVV10": {"on_each_member's_sign": {"agree": 6, "disagree": 0}, "on_each_pair's_order": {"agree": 12, "disagree": 0, "too_close_to_tell": 3}, "mean_difference": 0.34, "mean_absolute_difference_as_percent_of_the_mean_size": 15.8, "mean_absolute_difference_in_changes_between_members_as_percent_of_their_mean_size": 15.7}, "HSE06 against r²SCAN+rVV10": {"on_each_member's_sign": {"agree": 6, "disagree": 0}, "on_each_pair's_order": {"agree": 12, "disagree": 0, "too_close_to_tell": 3}, "mean_difference": 0.298, "mean_absolute_difference_as_percent_of_the_mean_size": 13.9, "mean_absolute_difference_in_changes_between_members_as_percent_of_their_mean_size": 9.4}}}, {"quantity": "the rise of the vacuum level over the slab's inside, in eV", "methods_and_checks": ["r²SCAN+rVV10, on the lowest structures that a search on learned potentials and DFT's relaxations found. A mean or a change counts from the starting surface. RPBE, rev-vdW-DF2 and HSE06 are single points on the r²SCAN+rVV10 structures and lattice, and of those only rev-vdW-DF2 has dispersion. The cell keeps the untreated lattice, so a modified layer can be strained. Energies have no zero-point, thermal or spin–orbit terms, and none is a barrier. These values haven't been checked against measurements."], "members": [{"member": "0.8 per nm², or 1/6 for each (1×1) cell of the unreconstructed face", "r²SCAN+rVV10": 0.03, "RPBE": 0.05, "rev-vdW-DF2": 0.04, "HSE06": 0.03}, {"member": "1.6 per nm², or 1/3 for each (1×1) cell of the unreconstructed face", "r²SCAN+rVV10": 0.05, "RPBE": 0.09, "rev-vdW-DF2": 0.07, "HSE06": 0.04}, {"member": "2.3 per nm², or 1/2 for each (1×1) cell of the unreconstructed face", "r²SCAN+rVV10": 0.11, "RPBE": 0.17, "rev-vdW-DF2": 0.14, "HSE06": 0.11}, {"member": "3.1 per nm², or 2/3 for each (1×1) cell of the unreconstructed face", "r²SCAN+rVV10": 0.15, "RPBE": 0.22, "rev-vdW-DF2": 0.19, "HSE06": 0.15}, {"member": "4.7 per nm², or 1 for each (1×1) cell of the unreconstructed face", "r²SCAN+rVV10": 0.22, "RPBE": 0.32, "rev-vdW-DF2": 0.28, "HSE06": 0.23}, {"member": "7.0 per nm², or 3/2 for each (1×1) cell of the unreconstructed face", "r²SCAN+rVV10": 0.45, "RPBE": 0.55, "rev-vdW-DF2": 0.49, "HSE06": 0.48}], "agreement": {"margin": 0.03, "all methods": {"on_each_member's_sign": {"agree": 5, "disagree": 0, "too_close_to_tell": 1}, "on_each_pair's_order": {"agree": 14, "disagree": 0, "too_close_to_tell": 1}}, "RPBE against r²SCAN+rVV10": {"on_each_member's_sign": {"agree": 5, "disagree": 0, "too_close_to_tell": 1}, "on_each_pair's_order": {"agree": 14, "disagree": 0, "too_close_to_tell": 1}, "mean_difference": 0.065, "mean_absolute_difference_as_percent_of_the_mean_size": 38.6, "mean_absolute_difference_in_changes_between_members_as_percent_of_their_mean_size": 22.3}, "rev-vdW-DF2 against r²SCAN+rVV10": {"on_each_member's_sign": {"agree": 5, "disagree": 0, "too_close_to_tell": 1}, "on_each_pair's_order": {"agree": 14, "disagree": 0, "too_close_to_tell": 1}, "mean_difference": 0.0333, "mean_absolute_difference_as_percent_of_the_mean_size": 19.8, "mean_absolute_difference_in_changes_between_members_as_percent_of_their_mean_size": 12.1}, "HSE06 against r²SCAN+rVV10": {"on_each_member's_sign": {"agree": 5, "disagree": 0, "too_close_to_tell": 1}, "on_each_pair's_order": {"agree": 14, "disagree": 0, "too_close_to_tell": 1}, "mean_difference": 0.005, "mean_absolute_difference_as_percent_of_the_mean_size": 5.0, "mean_absolute_difference_in_changes_between_members_as_percent_of_their_mean_size": 8.7}}}, {"quantity": "the energy to take off H₂O(g), in eV", "methods_and_checks": ["r²SCAN+rVV10. Each value is one local removal from the lowest structure that a search found, with ligands from within 5 Å. What stays behind was only relaxed, so a value is an upper bound, and can jump by several eV between members with the atom that was within reach and how well its hole heals. All the methods share those structures, so their agreement doesn't make such a jump a trend in etching. None has been checked against a measurement. RPBE, rev-vdW-DF2 and HSE06 are single points on the r²SCAN+rVV10 structures and lattice, and of those only rev-vdW-DF2 has dispersion. The cell keeps the untreated lattice, so a modified layer can be strained. Energies have no zero-point, thermal or spin–orbit terms, and none is a barrier."], "members": [{"member": "1.6 per nm², or 1/3 for each (1×1) cell of the unreconstructed face", "note": "Bonds cut: 3 Sn–O and 2 O–H. It had none of its 2 ligands, and took 2 from other atoms. With the rest in its lowest known form it would be 2.47 eV in r²SCAN+rVV10.", "r²SCAN+rVV10": 4.27, "RPBE": 3.2, "rev-vdW-DF2": 3.8, "HSE06": 3.95}, {"member": "2.3 per nm², or 1/2 for each (1×1) cell of the unreconstructed face", "note": "Bonds cut: 2 Sn–O and 2 O–H. It had none of its 2 ligands, and took 2 from other atoms.", "r²SCAN+rVV10": 3.89, "RPBE": 2.77, "rev-vdW-DF2": 3.46, "HSE06": 3.47}, {"member": "3.1 per nm², or 2/3 for each (1×1) cell of the unreconstructed face", "note": "Bonds cut: 3 Sn–O and 2 O–H. It had none of its 2 ligands, and took 2 from other atoms.", "r²SCAN+rVV10": 3.74, "RPBE": 2.75, "rev-vdW-DF2": 3.36, "HSE06": 3.37}, {"member": "4.7 per nm², or 1 for each (1×1) cell of the unreconstructed face", "note": "Bonds cut: 3 Sn–O and 2 O–H. It had none of its 2 ligands, and took 2 from other atoms.", "r²SCAN+rVV10": 3.37, "RPBE": 2.41, "rev-vdW-DF2": 3.04, "HSE06": 2.96}, {"member": "7.0 per nm², or 3/2 for each (1×1) cell of the unreconstructed face", "note": "Bonds cut: 2 Sn–O and 1 F–H. It had 1 of its 2 ligands, and took 1 from other atoms.", "r²SCAN+rVV10": 0.95, "RPBE": 0.39, "rev-vdW-DF2": 0.86, "HSE06": 0.75}], "agreement": {"margin": 0.03, "all methods": {"on_each_member's_sign": {"agree": 5, "disagree": 0}, "on_each_pair's_order": {"agree": 9, "disagree": 0, "too_close_to_tell": 1}}, "RPBE against r²SCAN+rVV10": {"on_each_member's_sign": {"agree": 5, "disagree": 0}, "on_each_pair's_order": {"agree": 9, "disagree": 0, "too_close_to_tell": 1}, "mean_difference": -0.94, "mean_absolute_difference_as_percent_of_the_mean_size": 29.0, "mean_absolute_difference_in_changes_between_members_as_percent_of_their_mean_size": 17.2}, "rev-vdW-DF2 against r²SCAN+rVV10": {"on_each_member's_sign": {"agree": 5, "disagree": 0}, "on_each_pair's_order": {"agree": 10, "disagree": 0}, "mean_difference": -0.34, "mean_absolute_difference_as_percent_of_the_mean_size": 10.5, "mean_absolute_difference_in_changes_between_members_as_percent_of_their_mean_size": 12.0}, "HSE06 against r²SCAN+rVV10": {"on_each_member's_sign": {"agree": 5, "disagree": 0}, "on_each_pair's_order": {"agree": 10, "disagree": 0}, "mean_difference": -0.344, "mean_absolute_difference_as_percent_of_the_mean_size": 10.6, "mean_absolute_difference_in_changes_between_members_as_percent_of_their_mean_size": 7.4}}}, {"quantity": "the energy to take off SnF₄(g), in eV", "methods_and_checks": ["r²SCAN+rVV10. Each value is one local removal from the lowest structure that a search found, with ligands from within 5 Å. What stays behind was only relaxed, so a value is an upper bound, and can jump by several eV between members with the atom that was within reach and how well its hole heals. All the methods share those structures, so their agreement doesn't make such a jump a trend in etching. None has been checked against a measurement. RPBE, rev-vdW-DF2 and HSE06 are single points on the r²SCAN+rVV10 structures and lattice, and of those only rev-vdW-DF2 has dispersion. The cell keeps the untreated lattice, so a modified layer can be strained. Energies have no zero-point, thermal or spin–orbit terms, and none is a barrier."], "members": [{"member": "3.1 per nm², or 2/3 for each (1×1) cell of the unreconstructed face", "note": "Bonds cut: 6 Sn–O and 4 Sn–F. It had none of its 4 ligands, and took 4 from other atoms.", "r²SCAN+rVV10": 8.94, "RPBE": 5.32, "rev-vdW-DF2": 7.53, "HSE06": 7.59}, {"member": "4.7 per nm², or 1 for each (1×1) cell of the unreconstructed face", "note": "Bonds cut: 6 Sn–O and 4 Sn–F. It had none of its 4 ligands, and took 4 from other atoms.", "r²SCAN+rVV10": 8.28, "RPBE": 4.58, "rev-vdW-DF2": 6.94, "HSE06": 6.8}, {"member": "7.0 per nm², or 3/2 for each (1×1) cell of the unreconstructed face", "note": "Bonds cut: 6 Sn–O, 2 F–H and 2 Sn–F. It had none of its 4 ligands, and took 4 from other atoms.", "r²SCAN+rVV10": 5.16, "RPBE": 2.38, "rev-vdW-DF2": 4.18, "HSE06": 4.1}], "agreement": {"margin": 0.03, "all methods": {"on_each_member's_sign": {"agree": 3, "disagree": 0}, "on_each_pair's_order": {"agree": 3, "disagree": 0}}, "RPBE against r²SCAN+rVV10": {"on_each_member's_sign": {"agree": 3, "disagree": 0}, "on_each_pair's_order": {"agree": 3, "disagree": 0}, "mean_difference": -3.37, "mean_absolute_difference_as_percent_of_the_mean_size": 45.1, "mean_absolute_difference_in_changes_between_members_as_percent_of_their_mean_size": 24.3}, "rev-vdW-DF2 against r²SCAN+rVV10": {"on_each_member's_sign": {"agree": 3, "disagree": 0}, "on_each_pair's_order": {"agree": 3, "disagree": 0}, "mean_difference": -1.24, "mean_absolute_difference_as_percent_of_the_mean_size": 16.7, "mean_absolute_difference_in_changes_between_members_as_percent_of_their_mean_size": 11.4}, "HSE06 against r²SCAN+rVV10": {"on_each_member's_sign": {"agree": 3, "disagree": 0}, "on_each_pair's_order": {"agree": 3, "disagree": 0}, "mean_difference": -1.3, "mean_absolute_difference_as_percent_of_the_mean_size": 17.4, "mean_absolute_difference_in_changes_between_members_as_percent_of_their_mean_size": 11.1}}}]}